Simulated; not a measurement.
{"material": "Pm-3m MgAu(110) on P-43m Cu₃NbS₄(110)", "family": "metals on semiconductors and insulators", "design": {"substrate": "Cu3NbS4", "film": "MgAu", "fit": 1}, "method": "One abrupt interface between two stoichiometric slabs in vacuum, at 0 K, with the film strained to the substrate. Indices are on the axes of each space group's standard setting. Each crystal was relaxed beforehand in r²SCAN+rVV10 in VASP. The learned potential PET-MAD ranked its faces and endings, and with D3 chose the arrangement, and but for magnetic metals and some other magnets set the film's thinning and inner displacements and each slab's far face, which DFT holds as they are. r²SCAN+rVV10 in our DFT code (PAW, 480 eV, dipole correction) relaxed up to 6 Å on each side of the interface, and the same atoms of each slab alone, for up to three pairs of endings. The values are those of the pair with the highest work of separation less the cost of its two cuts, which is the potential's less what the bare slabs gain in DFT. That pair's bare substrate is then looked up in a table, made once beforehand, of the slabs that this library's calculations relaxed for the same cut of that face. The lowest in the same cell and on the same k-mesh is taken, unless one on another mesh, or in a smaller cell that tiles this one, is clearly lower. Any with more paired anions is passed over. The table's slab is run as it stands, in this cell and on this k-mesh, and here it's 0.22 J/m² lower than the search's own. So the work of separation, the substrate's bare levels and the dipole are that slab's. The bare film is the search's own, and may not be its lowest. The field that carries the joined cell's band edges to the interface is still fitted with the search's own slab. Band edges are those of the unstrained bulk crystals in HSE06, plus any spin–orbit shift, lined up by the atoms' potentials in each slab's middle, and followed to the interface along any field there. The spin–orbit shifts of Cu₃NbS₄ are from r²SCAN in VASP.", "check_against_measurements": {"summary": "The barriers were compared with published measurements on 249 pairs, whatever face was measured and with a pair's two barriers related by its measured gap, and were 0.45 eV off for electrons and 0.53 for holes (root mean square), with the largest misses on wide gaps. Their differences between two substrates under one metal beat predicting none, though for electrons only narrowly without the gaps of over 5 eV, but those between two metals on one substrate didn't: they were 0.44 eV off against 0.38, though 70% of those measured at 0.2 eV or more had the right sign. The works were compared with those of 62 pairs, mostly from liquid drops on ceramics or glass and then raised by 28% (the median by which the solid metals' calculated surface energies exceed their liquids' measured surface tensions), and were 0.76 J/m² too high on average, most of all on nitrides, SiC and diamond, and their differences were worse than predicting none (1.04 against 0.54 J/m²). The dipole is unchecked. Where two metals' barriers were calculated to differ by 0.65 eV or more, the measured difference was typically a third of that, so a ranking of metals is the calculation's, and may not hold in real contacts. The 25 electron barriers that were calculated at 0.6 eV or less, with 1.5 eV or more for holes, were 0.5 eV too low on average. About a fifth of the library was added after this comparison: most of its magnets, ordered alloys and semimetals, every crystal of over 24 atoms, and those with Pr, Nd or a noble gas. Eleven electron barriers with those metals, seven of them Cr's, were then 0.77 eV off, or 0.43 without Cr on BN, which was 2.2 eV too low. Three more were stopped unfinished.", "properties": {"electron barrier": {"bar": "missed, with an error in a change of substrate of 0.63 eV, against a bar of 0.40 and 1.31 for predicting no change", "least_change_taken_as_resolved": "0.65 eV"}, "hole barrier": {"bar": "missed, with an error in a change of substrate of 0.80 eV, against a bar of 0.40 and 1.71 for predicting no change", "least_change_taken_as_resolved": "0.8 eV"}}, "failed": {"a barrier's change between two metals on one substrate": "an error of 0.44 eV, against a bar of 0.40 and 0.38 for predicting no change", "work of separation": "an error in a change of 1.04 J/m², against a bar of 0.45 and 0.54 for predicting no change"}}, "known_limit": "Against measurements of liquid metals on crystals with a gap, this method's works of separation did worse than predicting no change. They are those of ideal, clean faces, and can be many times the measured ones, above all on diamond, SiC and nitrides.", "warnings": ["Nothing tests how far the two crystals would react in time, or whether this interface could be grown. Other faces, endings or oxygen contents can give very different values."], "caution": "Some of these results are doubtful; see the notes after them.", "substrate": {"formula": "Cu3NbS4", "space_group": "P-43m", "lattice_lengths_A": [5.448, 5.448, 5.448], "face": "(110)", "cells_in_the_ending": 1, "outer_planes_before_relaxing": "CuS, CuNbS₂ at 1.9 Å (the cut goes through a plane of Cu₂S₂, and leaves it partly filled, with CuS)", "on_the_relaxed_bare_face": "each element's outermost atom lies at a depth of 0.0 Å for S, 1.7 Å for Nb and 1.9 Å for Cu", "hse06_gap_eV": 2.58, "r2scan_rvv10_gap_without_spin_orbit_coupling_eV": 1.81, "spin_orbit_coupling_included": true, "bare_ionisation_energy_eV": 7.5, "bare_electron_affinity_eV": 4.92}, "film": {"formula": "MgAu", "space_group": "Pm-3m", "lattice_lengths_A": [3.253, 3.253, 3.253], "face": "(110)", "cells_in_the_ending": 1, "outer_planes_before_relaxing": "MgAu, MgAu at 2.3 Å", "on_the_relaxed_bare_face": "each element's outermost atom lies at a depth of 0.0 Å for Mg and 0.3 Å for Au", "note": "The lattice lengths are the unstrained crystal's, and the bare levels the strained film's.", "bare_work_function_eV": 4.2}, "fit": "3 cells of MgAu(110) on 1 of Cu₃NbS₄(110), with [1-11] along [001], in 42.0 Å² and 70 atoms; the film is strained by −3.3% and −3.3% in the plane and +2.8% along its normal", "values": {"electron_barrier_eV": 0.89, "hole_barrier_eV": 1.69, "work_of_separation_J_per_m2": 0.79, "shortest_distance_across_A": 2.48, "interface_dipole_eV": -1.61}, "standard_errors": {}, "definitions": {"electron_barrier_eV": "The substrate's conduction edge less the Fermi level.", "hole_barrier_eV": "The Fermi level less the substrate's valence edge.", "work_of_separation_J_per_m2": "The energy to part the interface into two relaxed slabs, with the film still strained.", "shortest_distance_across_A": "The shortest distance between an atom of the substrate and one of the film.", "interface_dipole_eV": "How far joining raises the film's levels against the substrate's, from where a common vacuum level puts them."}, "search": ["the learned potential PET-MAD, with D3's dispersion, relaxed 32 placings, and has a work of separation of 1.25 J/m² for this one, against its own bare slabs", "Cu₃NbS₄ ends, before relaxing and in one cell of its face, in CuS, CuNbS₂ at 1.9 Å (the cut goes through a plane of Cu₂S₂, and leaves it partly filled, with CuS)", "MgAu ends, before relaxing and in one cell of its face, in MgAu, MgAu at 2.3 Å"], "other_endings": [], "bonding": "shortest distance across 2.48 Å (Mg–S, the film's atom first); contacts within 1.17 times their covalent radii and 0.7 Å of both atoms' shortest: Mg–S 4.8 per nm² at 2.48–2.87 Å, Au–Cu 4.8 per nm² at 2.64–2.65 Å, Mg–Cu 4.8 per nm² at 2.83–2.84 Å", "structure": {"cell_A": [[5.448, 0.0, 0.0], [0.0, 7.704, 0.0], [0.0, 0.0, 44.8]], "symbols": "Cu S Cu Nb S S S Cu Cu S Cu Nb S S S Cu Cu S Cu Nb S S S Cu Cu S Cu Nb S S S Cu Cu S Cu Nb S S S Cu Mg Au Mg Au Mg Au Mg Au Mg Au Mg Au Mg Au Mg Au Mg Au Mg Au Mg Au Mg Au Mg Au Mg Au Mg Au", "substrate_atoms": 40, "positions_from_the_learned_potential_A": [[2.97, 5.98, 7.5], [4.18, 4.19, 7.06], [0.01, 3.94, 8.99], [2.74, 3.85, 8.88], [1.4, 5.81, 9.06], [1.36, 2.04, 8.95], [4.03, 3.81, 10.8], [2.67, 1.93, 10.85], [2.77, 5.74, 10.91], [4.06, 0.0, 10.92], [0.0, 0.0, 12.8], [2.72, 0.0, 12.8], [1.39, 1.89, 12.8], [1.39, 5.82, 12.8], [4.06, 0.0, 14.69], [2.72, 5.78, 14.73], [2.72, 1.93, 14.73], [4.06, 3.85, 14.77], [0.0, 3.85, 16.66], [2.72, 3.85, 16.66], [1.39, 5.74, 16.66], [1.39, 1.96, 16.66], [4.06, 3.85, 18.54], [2.72, 1.93, 18.58], [2.72, 5.78, 18.58], [4.06, 0.0, 18.62], [0.0, 0.0, 20.51], [2.72, 0.0, 20.51], [1.39, 1.89, 20.51], [1.39, 5.82, 20.51], [4.06, 7.7, 22.4], [2.73, 5.78, 22.41], [2.71, 1.9, 22.44], [4.03, 3.84, 22.4], [0.05, 3.82, 24.15], [2.74, 3.86, 24.31], [1.4, 5.75, 24.35], [1.45, 1.95, 24.44], [4.22, 3.81, 26.08], [2.53, 5.74, 26.36], [0.67, 7.14, 37.74], [3.4, 7.14, 37.48], [2.49, 5.85, 35.22], [1.58, 0.72, 35.27], [0.68, 7.14, 32.89], [3.4, 7.14, 32.89], [2.52, 5.87, 30.52], [1.64, 0.72, 30.48], [0.76, 7.08, 28.05], [3.46, 7.43, 28.11], [2.49, 2.01, 37.74], [5.21, 2.0, 37.48], [4.31, 0.72, 35.22], [3.4, 3.28, 35.27], [2.49, 2.0, 32.89], [5.22, 2.0, 32.89], [4.33, 0.73, 30.55], [3.33, 3.23, 30.48], [2.42, 2.02, 27.02], [5.27, 1.93, 28.27], [4.3, 4.57, 37.74], [1.58, 4.57, 37.48], [0.68, 3.29, 35.22], [5.21, 5.85, 35.27], [4.31, 4.57, 32.89], [1.59, 4.57, 32.89], [0.6, 3.27, 30.61], [5.25, 5.91, 30.54], [4.22, 4.71, 28.34], [1.49, 4.37, 28.36]], "relaxed_positions_A": [[2.97, 5.98, 7.5], [4.18, 4.19, 7.06], [0.01, 3.94, 8.99], [2.74, 3.85, 8.88], [1.4, 5.81, 9.06], [1.36, 2.04, 8.95], [4.03, 3.81, 10.8], [2.67, 1.93, 10.85], [2.77, 5.74, 10.91], [4.06, 0.0, 10.92], [0.0, 0.0, 12.8], [2.72, 0.0, 12.8], [1.39, 1.89, 12.8], [1.39, 5.82, 12.8], [4.06, 0.0, 14.69], [2.72, 5.78, 14.73], [2.72, 1.93, 14.73], [4.06, 3.85, 14.77], [0.0, 3.85, 16.66], [2.72, 3.85, 16.66], [1.39, 5.74, 16.66], [1.39, 1.96, 16.66], [4.06, 3.85, 18.54], [2.72, 1.93, 18.58], [2.72, 5.78, 18.58], [4.06, 0.0, 18.62], [0.0, 0.0, 20.51], [2.72, 0.0, 20.51], [1.39, 1.89, 20.51], [1.39, 5.82, 20.51], [4.06, 7.71, 22.4], [2.7, 5.8, 22.46], [2.7, 1.92, 22.41], [4.0, 3.86, 22.4], [-0.01, 3.85, 24.18], [2.69, 3.81, 24.32], [1.41, 5.75, 24.42], [1.34, 1.96, 24.28], [4.13, 3.8, 26.09], [2.64, 5.7, 26.38], [0.77, 7.2, 37.88], [3.5, 7.2, 37.63], [2.59, 5.91, 35.37], [1.69, 0.77, 35.42], [0.78, 7.19, 33.04], [3.5, 7.19, 33.04], [2.64, 5.92, 30.72], [1.71, 0.75, 30.49], [0.79, 7.18, 27.93], [3.5, 7.3, 28.31], [2.59, 2.06, 37.88], [5.32, 2.06, 37.63], [4.41, 0.78, 35.37], [3.5, 3.34, 35.42], [2.6, 2.06, 33.04], [5.32, 2.06, 33.04], [4.41, 0.77, 30.71], [3.44, 3.29, 30.54], [2.6, 2.12, 27.84], [5.34, 2.0, 28.48], [4.41, 4.63, 37.88], [1.68, 4.63, 37.63], [0.78, 3.34, 35.37], [5.32, 5.91, 35.42], [4.41, 4.63, 33.04], [1.69, 4.63, 33.04], [0.73, 3.33, 30.76], [5.36, 5.97, 30.63], [4.4, 4.71, 28.37], [1.62, 4.61, 28.56]], "largest_force_eV_per_A": 0.036}, "notes_on_the_results": {"warnings": ["Cu₃NbS₄'s bare levels, and so the dipole, are those of its partly filled plane, and may be far from a real surface's. So may the line-up, where the crystals hardly bond.", "Alone, the slab of Cu₃NbS₄ has rearranged, moving an atom of Cu by 4.0 Å. Its bare levels are that slab's, and the work is measured against it.", "The method joins the film to the table's slab again only where under 0.5 J/m² of work is left, so this joined cell is the search's own, and may not be the lowest. A lower one would have a higher work, and could have another line-up and dipole.", "The comparison with measurements had each search's own bare slabs and joined cell, so it doesn't test a work that is found this way."]}, "run_times": ["structure search with the learned potential PET-MAD and D3 (70 atoms): 84 s on 16 vCPUs (AMD EPYC).", "r²SCAN+rVV10 potentials and edges of a bulk crystal in our DFT code (8 atoms): 8 s on 16 vCPUs (Intel Xeon).", "HSE06 band edges of a bulk crystal in our DFT code (8 atoms): 28 s on 16 vCPUs (AMD EPYC).", "r²SCAN+rVV10 relaxation of a slab in our DFT code, 3 runs (30 to 70 atoms): 33 to 184 s each on 16 vCPUs (AMD EPYC, Intel Xeon).", "r²SCAN+rVV10 single point of a slab in our DFT code, 3 runs (30 to 70 atoms): 23 to 135 s each on 16 vCPUs (Intel Xeon).", "r²SCAN+rVV10 single point of the table's slab in our DFT code (40 atoms): 51 s on 16 vCPUs (AMD EPYC).", "HSE06 band edges of Cu₃NbS₄, at listed points and over the zone, in our DFT code (8 atoms): 17 s on 16 vCPUs (AMD EPYC)."]}